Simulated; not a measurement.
{"material": "P4₂/nmc ZrO₂(101) on P6₃/mmc MoS₂(0001)", "family": "junctions of semiconductors and insulators", "design": {"substrate": "MoS2", "film": "ZrO2 P4_2/nmc", "fit": 1}, "method": "One abrupt interface between two stoichiometric slabs in vacuum, at 0 K, with the film strained to the substrate. Indices are on the axes of each space group's standard setting. Each crystal was relaxed beforehand in r²SCAN+rVV10 in VASP. The learned potential PET-MAD ranked its faces and endings, and with D3 chose the arrangement, and but for magnetic metals and some other magnets set the film's thinning and inner displacements and each slab's far face, which DFT holds as they are. r²SCAN+rVV10 in our DFT code (PAW, 480 eV, dipole correction) relaxed up to 6 Å on each side of the interface, and the same atoms of each slab alone, for up to three pairs of endings. The values are those of the pair with the highest work of separation less the cost of its two cuts, which is the potential's less what the bare slabs gain in DFT. Band edges are those of the unstrained bulk crystals in HSE06, plus any spin–orbit shift from r²SCAN in VASP, lined up by the atoms' potentials in each slab's middle, and followed to the interface along any field there.", "check_against_measurements": {"summary": "The valence offsets were compared with published measurements on 103 pairs, whatever face was measured, and the conduction offsets on 40, many of them derived from measured gaps. They were 0.91 and 0.93 eV off (root mean square). Half of the valence offsets were within 0.38 eV, but 19 missed by over 1 eV, and the worst by 3.9 eV. Sorted afterwards, those with a face that is said to be made neutral by a partly filled plane, or with a warning of a field, did no better than predicting no change, and those with a gap of over 6 eV were about 1.2 eV off. The work and the dipole are unchecked. About a fifth of the library was added after this comparison: most of its magnets, ordered alloys and semimetals, every crystal of over 24 atoms, and those with Pr, Nd or a noble gas.", "properties": {"valence offset": {"bar": "missed, with a mean error in a change of 0.92 eV, against a bar of 0.35 and 1.76 for predicting no change", "least_change_taken_as_resolved": "0.95 eV"}, "conduction offset": {"bar": "missed, with a mean error in a change of 0.70 eV, against a bar of 0.35 and 1.42 for predicting no change", "least_change_taken_as_resolved": "0.95 eV"}}}, "warnings": ["Nothing tests how far the two crystals would react in time, or whether this interface could be grown. Other faces, endings or oxygen contents can give very different values."], "substrate": {"formula": "MoS2", "space_group": "P6_3/mmc", "lattice_lengths_A": [3.175, 3.175, 12.402], "face": "(0001)", "cells_in_the_ending": 1, "outer_planes_before_relaxing": "S, Mo at 1.6 Å", "on_the_relaxed_bare_face": "each element's outermost atom lies at a depth of 0.0 Å for S and 1.6 Å for Mo", "hse06_gap_eV": 1.45, "r2scan_rvv10_gap_without_spin_orbit_coupling_eV": 1.01, "spin_orbit_coupling_included": true, "bare_ionisation_energy_eV": 5.73, "bare_electron_affinity_eV": 4.29}, "film": {"formula": "ZrO2", "space_group": "P4_2/nmc", "lattice_lengths_A": [3.596, 3.596, 5.201], "face": "(101)", "cells_in_the_ending": 1, "outer_planes_before_relaxing": "O₂, Zr₂ at 0.9 Å, O₂ at 1.6 Å, O₂ at 3.1 Å", "on_the_relaxed_bare_face": "each element's outermost atom lies at a depth of 0.0 Å for O and 0.9 Å for Zr", "note": "The lattice lengths are the unstrained crystal's, and the bare levels the strained film's.", "hse06_gap_eV": 5.69, "r2scan_rvv10_gap_without_spin_orbit_coupling_eV": 4.58, "spin_orbit_coupling_included": true, "bare_ionisation_energy_eV": 8.19, "bare_electron_affinity_eV": 2.49}, "fit": "3 cells of ZrO₂(101) on 8 of MoS₂(0001), with [10-1] along [11-20], in 69.8 Å² and 222 atoms; the film is strained by +1.9% and +0.4% in the plane and −1.0% along its normal", "values": {"valence_offset_eV": -2.47, "conduction_offset_eV": 1.78, "work_of_separation_J_per_m2": 0.35, "shortest_distance_across_A": 2.92, "interface_dipole_eV": -0.01, "alignment": "straddling (type I), with the lower conduction edge in MoS₂ and the higher valence edge in MoS₂"}, "standard_errors": {}, "definitions": {"valence_offset_eV": "The film's valence edge less the substrate's.", "conduction_offset_eV": "The film's conduction edge less the substrate's.", "work_of_separation_J_per_m2": "The energy to part the interface into two relaxed slabs, with the film still strained.", "shortest_distance_across_A": "The shortest distance between an atom of the substrate and one of the film.", "interface_dipole_eV": "How far joining raises the film's levels against the substrate's, from where a common vacuum level puts them."}, "search": ["the learned potential PET-MAD, with D3's dispersion, relaxed 32 placings, and has a work of separation of 0.44 J/m² for this one", "MoS₂ ends, before relaxing and in one cell of its face, in S, Mo at 1.6 Å", "ZrO₂ ends, before relaxing and in one cell of its face, in O₂, Zr₂ at 0.9 Å, O₂ at 1.6 Å, O₂ at 3.1 Å"], "other_endings": [], "bonding": "shortest distance across 2.92 Å (O–S, the film's atom first); contacts within 1.17 times their covalent radii and 0.7 Å of both atoms' shortest: none", "structure": {"cell_A": [[6.35, 0.0, 0.0], [0.0, 10.998, 0.0], [0.0, 0.0, 57.6]], "symbols": "S Mo S S Mo S S Mo S S Mo S S Mo S S Mo S S Mo S S Mo S S Mo S S Mo S S Mo S S Mo S S Mo S S Mo S S Mo S S Mo S S Mo S S Mo S S Mo S S Mo S S Mo S S Mo S S Mo S S Mo S S Mo S S Mo S S Mo S S Mo S S Mo S S Mo S S Mo S S Mo S O O Zr Zr O O O O Zr Zr O O O O Zr Zr O O O O Zr Zr O O O O Zr Zr O O O O Zr Zr O O O O Zr Zr O O O O Zr Zr O O O O Zr Zr O O O O Zr Zr O O O O Zr Zr O O O O Zr Zr O O O O Zr Zr O O O O Zr Zr O O O O Zr Zr O O O O Zr Zr O O O O Zr Zr O O O O Zr Zr O O O O Zr Zr O O O O Zr Zr O O O O Zr Zr O O", "substrate_atoms": 96, "positions_from_the_learned_potential_A": [[1.59, 0.92, 7.05], [6.35, 1.83, 8.61], [1.59, 0.92, 10.16], [-0.0, 1.83, 13.21], [1.59, 0.92, 14.77], [-0.0, 1.83, 16.32], [1.59, 0.92, 19.41], [-0.0, 1.83, 20.97], [1.59, 0.92, 22.52], [0.0, 1.84, 25.55], [1.59, 0.91, 27.1], [0.01, 1.84, 28.66], [4.76, 0.92, 7.05], [3.17, 1.83, 8.61], [4.76, 0.92, 10.16], [3.17, 1.83, 13.21], [4.76, 0.92, 14.77], [3.17, 1.83, 16.32], [4.76, 0.92, 19.41], [3.17, 1.83, 20.97], [4.76, 0.92, 22.52], [3.18, 1.82, 25.55], [4.77, 0.9, 27.1], [3.19, 1.8, 28.65], [3.17, 3.67, 7.05], [1.59, 4.58, 8.61], [3.17, 3.67, 10.16], [1.59, 4.58, 13.21], [3.17, 3.67, 14.77], [1.59, 4.58, 16.32], [3.17, 3.67, 19.41], [1.59, 4.58, 20.97], [3.17, 3.67, 22.52], [1.59, 4.57, 25.55], [3.17, 3.65, 27.12], [1.59, 4.58, 28.66], [1.59, 6.42, 7.05], [6.35, 7.33, 8.61], [1.59, 6.42, 10.16], [-0.0, 7.33, 13.21], [1.59, 6.42, 14.77], [-0.0, 7.33, 16.32], [1.59, 6.42, 19.41], [-0.0, 7.33, 20.97], [1.59, 6.42, 22.52], [0.0, 7.32, 25.54], [1.6, 6.4, 27.1], [0.01, 7.31, 28.64], [6.35, 3.67, 7.05], [4.76, 4.58, 8.61], [6.35, 3.67, 10.16], [4.76, 4.58, 13.21], [6.35, 3.67, 14.77], [4.76, 4.58, 16.32], [6.35, 3.67, 19.41], [4.76, 4.58, 20.97], [6.35, 3.67, 22.52], [4.76, 4.57, 25.55], [6.35, 3.67, 27.11], [4.75, 4.58, 28.67], [4.76, 6.42, 7.05], [3.17, 7.33, 8.61], [4.76, 6.42, 10.16], [3.17, 7.33, 13.21], [4.76, 6.42, 14.77], [3.17, 7.33, 16.32], [4.76, 6.42, 19.41], [3.17, 7.33, 20.97], [4.76, 6.42, 22.52], [3.18, 7.33, 25.54], [4.76, 6.41, 27.1], [3.19, 7.35, 28.64], [3.17, 9.17, 7.05], [1.59, 10.08, 8.61], [3.17, 9.17, 10.16], [1.59, 10.08, 13.21], [3.17, 9.16, 14.77], [1.59, 10.08, 16.32], [3.17, 9.16, 19.41], [1.59, 10.08, 20.97], [3.17, 9.16, 22.52], [1.58, 10.08, 25.54], [3.17, 9.17, 27.09], [1.56, 10.06, 28.64], [6.35, 9.17, 7.05], [4.76, 10.08, 8.61], [6.35, 9.17, 10.16], [4.76, 10.08, 13.21], [-0.0, 9.16, 14.77], [4.76, 10.08, 16.32], [-0.0, 9.16, 19.41], [4.76, 10.08, 20.97], [-0.0, 9.16, 22.52], [4.76, 10.08, 25.53], [6.34, 9.16, 27.08], [4.76, 10.07, 28.66], [2.43, 0.66, 50.55], [5.25, 9.84, 50.29], [1.2, 9.85, 49.59], [4.28, 0.67, 49.73], [0.38, 0.68, 49.03], [3.07, 9.83, 48.78], [4.51, 0.67, 47.66], [0.9, 9.85, 47.38], [3.23, 9.85, 46.74], [0.03, 0.68, 46.81], [2.38, 0.68, 46.2], [5.11, 9.84, 45.9], [0.22, 0.68, 44.74], [2.93, 9.85, 44.44], [5.27, 9.84, 43.84], [2.1, 0.68, 43.87], [4.42, 0.68, 43.29], [0.79, 9.85, 42.97], [2.27, 0.68, 41.81], [4.98, 9.85, 41.51], [0.97, 9.84, 40.91], [4.15, 0.68, 40.95], [0.13, 0.68, 40.36], [2.85, 9.85, 40.04], [4.32, 0.68, 38.88], [0.69, 9.85, 38.58], [3.03, 9.84, 37.98], [6.2, 0.68, 38.02], [2.18, 0.68, 37.43], [4.9, 9.85, 37.12], [0.01, 0.73, 35.95], [2.75, 9.82, 35.65], [5.09, 9.75, 35.06], [1.89, 0.63, 35.09], [4.22, 0.6, 34.48], [0.62, 9.96, 34.17], [2.08, 0.87, 33.05], [4.76, 9.73, 32.86], [0.83, 9.82, 32.14], [3.97, 0.47, 32.26], [6.18, 0.61, 31.6], [2.71, 10.03, 31.33], [2.43, 4.33, 50.55], [5.25, 2.51, 50.29], [1.2, 2.52, 49.59], [4.28, 4.34, 49.73], [0.38, 4.35, 49.03], [3.07, 2.5, 48.78], [4.51, 4.34, 47.66], [0.9, 2.52, 47.38], [3.23, 2.51, 46.74], [0.03, 4.35, 46.81], [2.38, 4.35, 46.2], [5.11, 2.51, 45.9], [0.22, 4.34, 44.74], [2.93, 2.51, 44.44], [5.27, 2.51, 43.84], [2.1, 4.34, 43.87], [4.42, 4.34, 43.29], [0.79, 2.52, 42.97], [2.27, 4.34, 41.81], [4.98, 2.51, 41.51], [0.97, 2.51, 40.91], [4.15, 4.34, 40.95], [0.13, 4.34, 40.36], [2.85, 2.52, 40.04], [4.32, 4.34, 38.88], [0.69, 2.51, 38.58], [3.03, 2.51, 37.98], [6.2, 4.34, 38.02], [2.18, 4.34, 37.43], [4.9, 2.52, 37.12], [0.0, 4.4, 35.96], [2.73, 2.47, 35.66], [5.06, 2.43, 35.04], [1.88, 4.29, 35.13], [4.2, 4.26, 34.48], [0.56, 2.61, 34.18], [2.04, 4.51, 33.13], [4.7, 2.44, 32.74], [0.75, 2.52, 32.12], [3.86, 4.21, 32.21], [6.19, 4.34, 31.59], [2.53, 2.9, 31.25], [2.43, 7.99, 50.55], [5.25, 6.18, 50.29], [1.2, 6.19, 49.59], [4.28, 8.01, 49.73], [0.38, 8.01, 49.03], [3.07, 6.17, 48.78], [4.51, 8.0, 47.66], [0.9, 6.18, 47.38], [3.23, 6.18, 46.74], [0.03, 8.01, 46.81], [2.38, 8.01, 46.2], [5.11, 6.17, 45.9], [0.22, 8.01, 44.74], [2.93, 6.18, 44.44], [5.27, 6.18, 43.84], [2.1, 8.01, 43.87], [4.42, 8.01, 43.29], [0.79, 6.18, 42.97], [2.27, 8.01, 41.81], [4.98, 6.18, 41.51], [0.97, 6.18, 40.91], [4.15, 8.01, 40.95], [0.13, 8.01, 40.36], [2.85, 6.18, 40.04], [4.32, 8.01, 38.88], [0.69, 6.18, 38.58], [3.03, 6.18, 37.98], [6.2, 8.01, 38.02], [2.18, 8.01, 37.43], [4.9, 6.18, 37.12], [0.03, 8.11, 35.96], [2.73, 6.14, 35.67], [5.06, 6.07, 35.05], [1.9, 7.96, 35.12], [4.21, 7.92, 34.51], [0.58, 6.31, 34.2], [2.07, 8.14, 33.09], [4.74, 6.1, 32.82], [0.8, 6.15, 32.16], [3.93, 7.84, 32.27], [6.21, 8.0, 31.61], [2.66, 6.33, 31.33]], "relaxed_positions_A": [[1.59, 0.92, 7.05], [6.35, 1.83, 8.61], [1.59, 0.92, 10.16], [0.0, 1.83, 13.21], [1.59, 0.92, 14.77], [0.0, 1.83, 16.32], [1.59, 0.92, 19.41], [0.0, 1.83, 20.97], [1.59, 0.92, 22.52], [0.0, 1.84, 25.62], [1.59, 0.91, 27.17], [0.01, 1.84, 28.73], [4.76, 0.92, 7.05], [3.17, 1.83, 8.61], [4.76, 0.92, 10.16], [3.17, 1.83, 13.21], [4.76, 0.92, 14.77], [3.17, 1.83, 16.32], [4.76, 0.92, 19.41], [3.17, 1.83, 20.97], [4.76, 0.92, 22.52], [3.17, 1.83, 25.61], [4.77, 0.91, 27.16], [3.19, 1.81, 28.72], [3.17, 3.67, 7.05], [1.59, 4.58, 8.61], [3.17, 3.67, 10.16], [1.59, 4.58, 13.21], [3.17, 3.67, 14.77], [1.59, 4.58, 16.32], [3.17, 3.67, 19.41], [1.59, 4.58, 20.97], [3.17, 3.67, 22.52], [1.59, 4.57, 25.61], [3.17, 3.66, 27.18], [1.59, 4.59, 28.73], [1.59, 6.42, 7.05], [6.35, 7.33, 8.61], [1.59, 6.42, 10.16], [0.0, 7.33, 13.21], [1.59, 6.42, 14.77], [0.0, 7.33, 16.32], [1.59, 6.42, 19.41], [0.0, 7.33, 20.97], [1.59, 6.42, 22.52], [0.0, 7.32, 25.6], [1.59, 6.41, 27.16], [0.01, 7.32, 28.7], [6.35, 3.67, 7.05], [4.76, 4.58, 8.61], [6.35, 3.67, 10.16], [4.76, 4.58, 13.21], [6.35, 3.67, 14.77], [4.76, 4.58, 16.32], [6.35, 3.67, 19.41], [4.76, 4.58, 20.97], [6.35, 3.67, 22.52], [4.75, 4.57, 25.62], [6.35, 3.67, 27.18], [4.74, 4.58, 28.73], [4.76, 6.42, 7.05], [3.17, 7.33, 8.61], [4.76, 6.42, 10.16], [3.17, 7.33, 13.21], [4.76, 6.42, 14.77], [3.17, 7.33, 16.32], [4.76, 6.42, 19.41], [3.17, 7.33, 20.97], [4.76, 6.42, 22.52], [3.17, 7.33, 25.6], [4.76, 6.41, 27.16], [3.18, 7.35, 28.71], [3.17, 9.17, 7.05], [1.59, 10.08, 8.61], [3.17, 9.17, 10.16], [1.59, 10.08, 13.21], [3.17, 9.16, 14.77], [1.59, 10.08, 16.32], [3.17, 9.16, 19.41], [1.59, 10.08, 20.97], [3.17, 9.16, 22.52], [1.58, 10.08, 25.6], [3.17, 9.17, 27.15], [1.56, 10.07, 28.7], [6.35, 9.17, 7.05], [4.76, 10.08, 8.61], [6.35, 9.17, 10.16], [4.76, 10.08, 13.21], [0.0, 9.16, 14.77], [4.76, 10.08, 16.32], [0.0, 9.16, 19.41], [4.76, 10.08, 20.97], [0.0, 9.16, 22.52], [4.76, 10.08, 25.6], [6.34, 9.15, 27.15], [4.76, 10.07, 28.72], [2.42, 0.66, 50.66], [5.24, 9.84, 50.4], [1.18, 9.85, 49.7], [4.27, 0.67, 49.84], [0.37, 0.68, 49.14], [3.06, 9.83, 48.89], [4.5, 0.67, 47.77], [0.89, 9.85, 47.49], [3.22, 9.84, 46.85], [0.02, 0.68, 46.92], [2.37, 0.68, 46.31], [5.1, 9.84, 46.01], [0.21, 0.68, 44.85], [2.92, 9.84, 44.55], [5.26, 9.84, 43.95], [2.09, 0.68, 43.98], [4.41, 0.67, 43.4], [0.78, 9.85, 43.08], [2.26, 0.68, 41.92], [4.97, 9.84, 41.62], [0.96, 9.84, 41.02], [4.14, 0.68, 41.06], [0.12, 0.67, 40.47], [2.84, 9.85, 40.15], [4.31, 0.68, 38.99], [0.68, 9.84, 38.69], [3.02, 9.84, 38.09], [6.19, 0.68, 38.13], [2.17, 0.67, 37.54], [4.89, 9.85, 37.23], [-0.0, 0.71, 36.06], [2.76, 9.83, 35.77], [5.1, 9.77, 35.17], [1.88, 0.65, 35.19], [4.21, 0.62, 34.58], [0.65, 9.92, 34.31], [2.08, 0.84, 33.15], [4.81, 9.74, 32.98], [0.84, 9.83, 32.26], [3.99, 0.48, 32.4], [6.19, 0.62, 31.72], [2.74, 9.97, 31.49], [2.42, 4.32, 50.66], [5.24, 2.51, 50.4], [1.18, 2.52, 49.7], [4.27, 4.34, 49.84], [0.37, 4.35, 49.14], [3.06, 2.5, 48.89], [4.5, 4.34, 47.77], [0.89, 2.51, 47.49], [3.22, 2.51, 46.85], [0.02, 4.35, 46.92], [2.37, 4.34, 46.31], [5.1, 2.51, 46.01], [0.21, 4.34, 44.85], [2.92, 2.51, 44.55], [5.26, 2.51, 43.95], [2.09, 4.34, 43.98], [4.41, 4.34, 43.4], [0.78, 2.52, 43.08], [2.26, 4.34, 41.92], [4.97, 2.51, 41.62], [0.96, 2.51, 41.02], [4.14, 4.34, 41.06], [0.12, 4.34, 40.47], [2.84, 2.52, 40.15], [4.31, 4.34, 38.99], [0.68, 2.51, 38.69], [3.02, 2.51, 38.09], [6.19, 4.34, 38.13], [2.17, 4.34, 37.54], [4.89, 2.52, 37.23], [-0.02, 4.37, 36.06], [2.73, 2.49, 35.77], [5.05, 2.45, 35.15], [1.87, 4.31, 35.24], [4.19, 4.29, 34.58], [0.58, 2.57, 34.31], [2.01, 4.46, 33.23], [4.71, 2.45, 32.86], [0.78, 2.54, 32.24], [3.87, 4.24, 32.34], [6.18, 4.35, 31.71], [2.56, 2.88, 31.36], [2.42, 7.99, 50.66], [5.24, 6.18, 50.4], [1.18, 6.19, 49.7], [4.27, 8.0, 49.84], [0.37, 8.01, 49.14], [3.06, 6.17, 48.89], [4.5, 8.0, 47.77], [0.89, 6.18, 47.49], [3.22, 6.18, 46.85], [0.02, 8.01, 46.92], [2.37, 8.01, 46.31], [5.1, 6.17, 46.01], [0.21, 8.01, 44.85], [2.92, 6.18, 44.55], [5.26, 6.17, 43.95], [2.09, 8.01, 43.98], [4.41, 8.01, 43.4], [0.78, 6.18, 43.08], [2.26, 8.01, 41.92], [4.97, 6.18, 41.62], [0.96, 6.17, 41.02], [4.14, 8.01, 41.06], [0.12, 8.01, 40.47], [2.84, 6.18, 40.15], [4.31, 8.01, 38.99], [0.68, 6.18, 38.69], [3.02, 6.17, 38.09], [6.19, 8.01, 38.13], [2.17, 8.01, 37.54], [4.89, 6.18, 37.23], [0.0, 8.09, 36.07], [2.74, 6.15, 35.79], [5.06, 6.09, 35.16], [1.89, 7.98, 35.23], [4.19, 7.95, 34.61], [0.6, 6.26, 34.34], [2.05, 8.08, 33.19], [4.77, 6.12, 32.93], [0.82, 6.17, 32.29], [3.94, 7.88, 32.4], [6.22, 8.01, 31.71], [2.68, 6.28, 31.46]], "largest_force_eV_per_A": 0.073}, "run_times": ["structure search with the learned potential PET-MAD and D3 (222 atoms): 418 s on 16 vCPUs (Intel Xeon).", "r²SCAN+rVV10 potentials and edges of a bulk crystal in our DFT code, 2 runs (6 atoms): 4 to 5 s each on 16 vCPUs (AMD EPYC, Intel Xeon).", "HSE06 band edges of a bulk crystal in our DFT code, 2 runs (6 atoms): 6 s each on 16 vCPUs (AMD EPYC).", "r²SCAN+rVV10 relaxation of a slab in our DFT code, 3 runs (96 to 222 atoms): 57 to 1,242 s each on 16 vCPUs (AMD EPYC).", "r²SCAN+rVV10 single point of a slab in our DFT code, 3 runs (96 to 222 atoms): 51 to 352 s each on 16 vCPUs (AMD EPYC)."]}